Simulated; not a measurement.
{"reaction": "Ir(hfac)(CO)2 + HI → IrH(hfac)I(CO)2", "what": "Oxidative addition in the gas: the metal inserts into the I–H bond of HI.", "abbreviations": {"hfac": "hexafluoroacetylacetonate, C5HO2F6"}, "about": "One reaction of two uncharged molecules in the gas. The first is a precursor for atomic layer or chemical vapour deposition, a fragment of one or the product of its earlier exchanges, and the other a co-reactant, etchant, by-product or radical that it may meet. Such reactions run where doses overlap, and are only analogues of those on a surface. The reaction was listed by rule, so the same pair may react faster in another way, and its molecules may never have been made. Each is taken as a monomer, though some, such as BH3 and many of Al's, dimerise. Formulas show which atoms are joined, and no multiple bonds.", "method": {"program": "PySCF 2.15.1, in Gaussian basis sets with density fitting. Elements beyond Kr have scalar-relativistic core potentials, and lighter ones no relativity.", "search": "The learned potential OrbMol-v2 searched each molecule's shapes, conformers and spins. It sought the path from random guesses with the bonds half made, and by drawing the free molecules together, and followed each saddle down on both sides. Isomers of one complex are taken to interconvert freely.", "structures": "The lowest few forms of each molecule and the lowest path's saddles were relaxed in ωB97X-D3(BJ), in def2-TZVP with def2-SVP on C and H. So were that path's intermediates, and the reactants' complex and the deepest one where the potential binds them by over 34 kJ/mol, in one whole spin. That functional also gave the harmonic vibrations (by finite differences), the dipoles, the Mayer bond orders and the Hirshfeld charges, whose free atoms are spherical, spin-restricted Hartree–Fock ones.", "energies": "Single points on those structures in def2-TZVPD, with no counterpoise correction. ωB97M-V is the main method, and each molecule has the spin that is lowest in it. Open shells are unrestricted, and so is a singlet saddle, pair's complex or molecule with a partly filled d shell, where ωB97X-D3(BJ) finds that lower. Those states were tested for stability only in that functional, from which the others start. The d⁰ molecules of Cr, Ru and Os were tested too, unless a doubt says otherwise, but are taken as open shells only where all four functionals prefer that by 8 kJ/mol or more, since exact exchange favours it. Other singlet molecules are restricted and untested. r²SCAN has no exact exchange, and usually puts barriers too low. Spin–orbit coupling is left out, but for the levels of free O, OH and halogen atoms, which are from separate first-order PBE0 runs in our DFT code.", "thermal_terms": "Ideal gases at 1 bar, of rigid rotors with unscaled harmonic vibrations, each in one conformer. The entropy of modes under about 100 cm⁻¹ is damped by Grimme's formula. All the methods share these terms.", "rates": "Transition-state theory from the free reactants over each saddle, with Eckart's tunnelling. That is in series with their meeting, as hard spheres 5 Å across, and with the products' parting, by detailed balance with such a meeting (or for a single product, with its falling apart at kT/h). They're forward rates, in the limit of high pressure, with any complex in a steady state. An error of 10 kJ/mol changes one eightfold at 300 °C. The shared entropies' error can be tenfold too, and isn't in the spread."}, "known_errors": ["Against measurements on small molecules, ωB97M-V missed three of our five marks. Its reaction enthalpies are off by 7 kJ/mol on average (8%) in 27 cases with no transition metal, which passed, and by 20 (24%) in 14 with one, which missed. Its 16 rates of abstraction are off threefold on average, which passed. Its 12 other rates are off twentyfold, and their changes between like cases by 106%, which missed. The worst are its only two of transition metals: Ti(NMe2)4 with NH3 is ten million times too slow, for no known reason, and Fe(CO)4 with H2, which changes spin, 20,000 times too fast. Its 20 activation energies are off by 7 kJ/mol (42%), which missed. In that order CCSD(T), which lacks that Ti case, is off by 6%, 16%, elevenfold, eightfold and 21%. Four more cases have no calculated rate. Nearly all the rates are of silanes and germanes, and none is of Mo, W, Ru, Rh or Ir, nor of an exchange between centres, a silylation, an addition to an oxo or a transfer of O.", "In 47 random cases with a rate, most of them small, a separate search from other random starts gave one over ten times higher in 1 (2%), by 300,000 times, and over ten times lower in 2.", "DFT refines only the potential's lowest saddle for a stage, unless that fails. "], "molecules": {"Ir(hfac)(CO)2": {"spin": "singlet", "charges_e": ["Ir +0.10"], "dipole_D": 0.32, "symmetry_number": 2}, "HI": {"spin": "singlet", "reacting_bonds": ["I–H 1.61 Å, order 0.99"], "charges_e": ["I -0.06"], "dipole_D": 0.51, "symmetry_number": 1}, "IrH(hfac)I(CO)2": {"spin": "singlet", "reacting_bonds": ["Ir–I 2.70 Å, order 0.62", "Ir–H 1.60 Å, order 0.78"], "charges_e": ["Ir +0.22"], "dipole_D": 3.55, "symmetry_number": 1}}, "the_parted_bond_in_the_product": "I–H 4.30 Å, order 0.14", "reaction_enthalpy_at_298_K_kJ_mol": {"ωB97M-V": -71.0, "PW6B95-D3(BJ)": -57.0, "PBE0-D3(BJ)": -67.1, "r²SCAN-D4": -69.5, "range": "14.0 kJ/mol, 21% of their mean size", "signs": "agree"}, "of_which_zero_point_kJ_mol": 12.2, "reaction_entropy_at_298_K_J_mol_K": -160.3, "ωB97M-V_reaction_free_energy_at_1_bar_kJ_mol": {"100 °C": -10.7, "200 °C": 6.1, "300 °C": 22.9, "400 °C": 39.6}, "paths": [{"whole_spin": "singlet", "tries": 176, "path": "The lowest found. A lower one may exist.", "stages": [{"saddle_between": "the reactants' complex and the product, by descents on the potential, whose saddle is like this one", "imaginary_mode_cm-1": "189i", "enthalpy_over_the_free_reactants_at_298_K_kJ_mol": {"ωB97M-V": 31.1, "PW6B95-D3(BJ)": 28.7, "PBE0-D3(BJ)": 17.6, "r²SCAN-D4": 9.3, "range": "21.8 kJ/mol, 101% of their mean size", "signs": "agree"}, "of_which_zero_point_kJ_mol": 2.7, "entropy_at_298_K_J_mol_K": -150.6, "parting": ["I–H 1.88 Å, order 0.55"], "forming": ["Ir–I 2.93 Å, order 0.43", "Ir–H 1.68 Å, order 0.45"], "charge_on_the_first_reactants_atoms_e": 0.11, "structure_Å": "Ir 0.00 0.00 0.00; C 0.48 0.21 -1.80; O 0.77 0.31 -2.89; C 0.05 1.84 0.27; O 0.07 2.96 0.46; O 1.07 -1.86 0.09; C 1.03 -2.65 1.07; C 0.37 -2.49 2.30; H 0.43 -3.29 3.02; C -0.28 -1.31 2.66; O -0.47 -0.25 1.99; C -0.85 -1.19 4.09; F -2.15 -0.87 4.04; F -0.21 -0.21 4.75; F -0.73 -2.32 4.79; C 1.85 -3.94 0.82; F 1.45 -4.53 -0.31; F 1.72 -4.83 1.82; F 3.15 -3.63 0.71; I -2.26 -1.78 -0.57; H -1.64 -0.02 -0.39"}]}], "rates": {"°C": [100, 200, 300, 400], "log10_rate_constant_cm3_per_molecule_and_s": {"ωB97M-V": [-18.7, -17.6, -16.9, -16.4], "PW6B95-D3(BJ)": [-18.4, -17.4, -16.7, -16.3], "PBE0-D3(BJ)": [-16.8, -16.2, -15.7, -15.4], "r²SCAN-D4": [-15.6, -15.2, -15.0, -14.8], "range": [3.1, 2.4, 1.9, 1.6]}, "ωB97M-V_log10_chance_per_collision": [-9.0, -8.0, -7.4, -6.9], "ωB97M-V_limited_at_300_°C_by": "a saddle", "ωB97M-V_tunnelling_factor_at_the_highest_saddle": [1.0, 1.0, 1.0, 1.0]}, "doubts": ["A single product has to lose its energy in collisions, so at a reactor's low pressure the rate can be far lower, or the product may fall apart in another way.", "Some of these results are doubtful; see the notes after them."], "notes_on_the_results": {"doubts": ["The product's values are for its lowest isomer, whose new ligands are 175° apart. The path may end in a higher isomer that has them side by side, and no way between the two was sought."]}, "run_times": ["search over shapes, conformers and spins, with the learned potential OrbMol-v2, 3 runs (2 to 21 atoms): 7 to 122 s each on 4 vCPUs (AMD EPYC, Intel Xeon).", "ωB97X-D3(BJ) relaxations and vibrations, and single points in four functionals, in PySCF, 2 runs (19 to 21 atoms): 2,594 to 5,302 s each on 32 vCPUs (AMD EPYC).", "ωB97X-D3(BJ) relaxations and vibrations, and single points in four functionals, in PySCF (2 atoms): 11 s on 4 vCPUs (AMD EPYC).", "search for a reaction's path, with the learned potential OrbMol-v2, 2 runs (21 atoms): 872 to 921 s each on 16 vCPUs (AMD EPYC).", "ωB97X-D3(BJ) saddle search and vibrations, and single points in four functionals, in PySCF (21 atoms): 4,116 s on 32 vCPUs (AMD EPYC)."]}